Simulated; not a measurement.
{"formula": "MnPd6Pt", "space_group": "Fm-3m", "property": "Bader charges", "method": {"name": "r²SCAN, with Bader's analysis of the density", "program": "our DFT code", "known_error": "In our tests on over 100 crystals, our DFT code's and VASP's mean charges of an element differed by 0.01 e in the median, and by about 0.3 e at most, in perchlorates, where our DFT code's match a calculation with all the electrons."}, "notes": ["A Bader charge is not an oxidation state: in a salt it's usually smaller, and in an alloy it also counts how the atoms share the space.", "Our own script averages the atoms' charges, and gives any maximum of the density on a bond between two like atoms of a non-metal or metalloid to those atoms.", "Electrons between the atoms, as in an electride, count as an atom's unless the density has a maximum there.", "The values leave out spin–orbit coupling.", "The remaining notes are on the crystal's structure and ground state.", "r²SCAN can give a metal moments that are too large, or that the real one lacks, and can choose the wrong order."], "structure": {"cell": {"a": 7.819}, "sites": [["Mn", "4a", 0, 0, 0], ["Pd", "24d", 0, 0.25, 0.25], ["Pt", "4b", 0.5, 0.5, 0.5]], "relaxed_in": "r²SCAN", "starting_structure": "a guess, made by putting other elements into another crystal's structure, and relaxing or resizing it with learned potentials"}, "values": {"mean_charges_e": {"Mn": 1.0, "Pd": -0.12, "Pt": -0.25}, "mean_basin_volumes_Å3": {"Mn": 10.8, "Pd": 15.3, "Pt": 16.9}}, "ground_state": {"method": "r²SCAN", "program": "our DFT code", "energy_above_hull_meV_per_atom": 0, "magnetic_order": "ferromagnetic"}, "run_times": {"this_property": ["Our DFT code, r²SCAN single point with Bader charges (8 atoms, 1,024 k-points, spin-polarised): 41 s on 4 vCPUs (AMD EPYC)."]}}